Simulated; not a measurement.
{"material": "Immm CsO(011) on P2₁3 RuSi(110)", "family": "junctions of semiconductors and insulators", "design": {"substrate": "RuSi", "film": "CsO", "fit": 1}, "method": "One abrupt interface between two stoichiometric slabs in vacuum, at 0 K, with the film strained to the substrate. Indices are on the axes of each space group's standard setting. Each crystal was relaxed beforehand in r²SCAN+rVV10 in VASP. The learned potential PET-MAD ranked its faces and endings, and with D3 chose the arrangement, and but for magnetic metals and some other magnets set the film's thinning and inner displacements and each slab's far face, which DFT holds as they are. r²SCAN+rVV10 in our DFT code (PAW, 480 eV, dipole correction) relaxed up to 6 Å on each side of the interface, and the same atoms of each slab alone, for up to three pairs of endings. The values are those of the pair with the highest work of separation less the cost of its two cuts, which is the potential's less what the bare slabs gain in DFT. Band edges are those of the unstrained bulk crystals in HSE06, plus any spin–orbit shift from r²SCAN in VASP, lined up by the atoms' potentials in each slab's middle, and followed to the interface along any field there.", "check_against_measurements": {"summary": "The valence offsets were compared with published measurements on 103 pairs, whatever face was measured, and the conduction offsets on 40, many of them derived from measured gaps. They were 0.91 and 0.93 eV off (root mean square). Half of the valence offsets were within 0.38 eV, but 19 missed by over 1 eV, and the worst by 3.9 eV. Sorted afterwards, those with a face that is said to be made neutral by a partly filled plane, or with a warning of a field, did no better than predicting no change, and those with a gap of over 6 eV were about 1.2 eV off. The work and the dipole are unchecked. About a fifth of the library was added after this comparison: most of its magnets, ordered alloys and semimetals, every crystal of over 24 atoms, and those with Pr, Nd or a noble gas.", "properties": {"valence offset": {"bar": "missed, with a mean error in a change of 0.92 eV, against a bar of 0.35 and 1.76 for predicting no change", "least_change_taken_as_resolved": "0.95 eV"}, "conduction offset": {"bar": "missed, with a mean error in a change of 0.70 eV, against a bar of 0.35 and 1.42 for predicting no change", "least_change_taken_as_resolved": "0.95 eV"}}}, "known_limit": "Our DFT code often warns that a k-mesh, which is shifted off Γ, lacks the crystal's symmetry. For 107 bulk crystals with that warning, the HSE06 gaps were within 0.1 eV of VASP's. Its effect on the slabs is untested.", "warnings": ["Nothing tests how far the two crystals would react in time, or whether this interface could be grown. Other faces, endings or oxygen contents can give very different values."], "caution": "Some of these results are doubtful; see the notes after them.", "substrate": {"formula": "RuSi", "space_group": "P2_13", "lattice_lengths_A": [4.701, 4.701, 4.701], "face": "(110)", "cells_in_the_ending": 1, "outer_planes_before_relaxing": "Si, RuSi at 0.6 Å, Ru₂ at 1.4 Å, RuSi at 2.2 Å", "on_the_relaxed_bare_face": "each element's outermost atom lies at a depth of 0.0 Å for Si and 0.5 Å for Ru", "hse06_gap_eV": 0.7, "r2scan_rvv10_gap_without_spin_orbit_coupling_eV": 0.3, "spin_orbit_coupling_included": true, "bare_ionisation_energy_eV": 5.48, "bare_electron_affinity_eV": 4.79}, "film": {"formula": "CsO", "space_group": "Immm", "lattice_lengths_A": [4.281, 6.384, 7.485], "face": "(011)", "cells_in_the_ending": 1, "outer_planes_before_relaxing": "Cs, O at 0.6 Å, O at 1.8 Å, Cs at 2.4 Å", "on_the_relaxed_bare_face": "each element's outermost atom lies at a depth of 0.0 Å for Cs and 0.8 Å for O", "note": "The lattice lengths are the unstrained crystal's, and the bare levels the strained film's.", "hse06_gap_eV": 3.23, "r2scan_rvv10_gap_without_spin_orbit_coupling_eV": 2.08, "spin_orbit_coupling_included": true, "bare_ionisation_energy_eV": 2.45, "bare_electron_affinity_eV": -0.78}, "fit": "3 cells of CsO(011) on 2 of RuSi(110), with [31-1] along [1-11], in 62.5 Å² and 160 atoms; the film is strained by +3.5% and −4.4% in the plane and +1.4% along its normal", "values": {"valence_offset_eV": -0.48, "conduction_offset_eV": 2.05, "work_of_separation_J_per_m2": 0.6, "shortest_distance_across_A": 3.61, "interface_dipole_eV": -3.52, "alignment": "straddling (type I), with the lower conduction edge in RuSi and the higher valence edge in RuSi"}, "standard_errors": {}, "definitions": {"valence_offset_eV": "The film's valence edge less the substrate's.", "conduction_offset_eV": "The film's conduction edge less the substrate's.", "work_of_separation_J_per_m2": "The energy to part the interface into two relaxed slabs, with the film still strained.", "shortest_distance_across_A": "The shortest distance between an atom of the substrate and one of the film.", "interface_dipole_eV": "How far joining raises the film's levels against the substrate's, from where a common vacuum level puts them."}, "search": ["the learned potential PET-MAD, with D3's dispersion, relaxed 32 placings, and has a work of separation of 0.67 J/m² for this one", "RuSi ends, before relaxing and in one cell of its face, in Si, RuSi at 0.6 Å, Ru₂ at 1.4 Å, RuSi at 2.2 Å", "CsO ends, before relaxing and in one cell of its face, in Cs, O at 0.6 Å, O at 1.8 Å, Cs at 2.4 Å"], "other_endings": [], "bonding": "shortest distance across 3.61 Å (Cs–Ru, the film's atom first); contacts within 1.17 times their covalent radii and 0.7 Å of both atoms' shortest: Cs–Ru 9.6 per nm² at 3.61–4.35 Å, Cs–Si 8.0 per nm² at 3.73–4.12 Å", "structure": {"cell_A": [[4.701, 6.648, 0.0], [-4.701, 6.648, 0.0], [0.0, 0.0, 56.0]], "symbols": "Si Ru Si Ru Ru Ru Si Si Si Ru Si Ru Ru Ru Si Si Si Ru Si Ru Ru Ru Si Si Si Ru Si Ru Ru Ru Si Si Si Ru Si Ru Ru Ru Si Si Si Ru Si Ru Ru Ru Si Si Si Ru Si Ru Ru Ru Si Si Si Ru Si Ru Ru Ru Si Si Si Ru Si Ru Ru Ru Si Si Si Ru Si Ru Ru Ru Si Si Si Ru Si Ru Ru Ru Si Si Si Ru Si Ru Ru Ru Si Si Si Ru Si Ru Ru Ru Si Si Si Ru Si Ru Ru Ru Si Si Cs O O Cs Cs O O Cs Cs O O Cs Cs O O Cs Cs O O Cs Cs O O Cs Cs O O Cs Cs O O Cs Cs O O Cs Cs O O Cs Cs O O Cs Cs O O Cs", "substrate_atoms": 112, "positions_from_the_learned_potential_A": [[-1.86, 9.88, 6.56], [0.52, 2.63, 7.08], [-2.81, 7.29, 7.23], [4.22, 6.75, 7.83], [1.9, 5.0, 7.96], [-1.78, 9.07, 8.77], [-0.39, 11.1, 8.5], [0.44, 1.73, 9.3], [2.79, 6.61, 9.75], [0.54, 5.86, 10.34], [1.96, 3.95, 10.34], [-0.56, 9.98, 11.15], [-2.9, 8.31, 11.23], [2.92, 5.78, 12.0], [-0.41, 7.73, 12.0], [0.41, 4.99, 12.59], [-1.94, 9.97, 13.08], [0.56, 2.53, 13.66], [-2.76, 7.23, 13.66], [-0.56, 6.65, 14.46], [1.79, 4.99, 14.53], [-1.79, 9.11, 15.33], [-0.41, 11.05, 15.33], [0.41, 1.66, 15.91], [-1.94, 6.65, 16.4], [0.56, 5.85, 16.99], [1.94, 3.91, 16.99], [-0.56, 9.97, 17.79], [-2.92, 8.31, 17.85], [2.92, 5.78, 18.65], [-0.41, 7.73, 18.65], [0.41, 4.99, 19.23], [-1.94, 9.97, 19.73], [0.56, 2.53, 20.31], [-2.76, 7.23, 20.31], [-0.56, 6.65, 21.11], [1.79, 4.99, 21.18], [-1.79, 9.11, 21.97], [-0.41, 11.05, 21.97], [0.41, 1.66, 22.56], [-1.94, 6.65, 23.05], [0.56, 5.85, 23.64], [1.94, 3.91, 23.64], [-0.55, 9.97, 24.41], [-2.91, 8.3, 24.48], [2.9, 5.78, 25.3], [-0.4, 7.68, 25.3], [0.43, 5.02, 25.89], [-1.92, 9.9, 26.33], [0.56, 2.54, 26.87], [-2.74, 7.17, 27.15], [-0.45, 6.62, 27.69], [1.87, 4.87, 27.8], [-1.83, 9.01, 28.54], [-0.44, 10.98, 28.45], [0.48, 1.71, 29.07], [-1.86, 3.23, 6.56], [0.52, 9.28, 7.08], [1.89, 7.29, 7.23], [-0.48, 6.75, 7.83], [-2.8, 5.0, 7.96], [2.92, 9.07, 8.77], [-0.39, 4.45, 8.5], [0.44, 8.38, 9.3], [-1.91, 6.61, 9.75], [0.54, 12.5, 10.34], [-2.75, 3.95, 10.34], [-0.56, 3.34, 11.15], [1.8, 8.31, 11.23], [-1.79, 5.78, 12.0], [-0.41, 1.08, 12.0], [0.41, 11.63, 12.59], [-1.94, 3.32, 13.08], [0.56, 9.17, 13.66], [1.94, 7.23, 13.66], [4.14, 6.65, 14.46], [-2.92, 4.99, 14.53], [2.92, 9.11, 15.33], [-0.41, 4.4, 15.33], [0.41, 8.31, 15.91], [2.76, 6.65, 16.4], [-4.14, 5.85, 16.99], [1.94, 10.56, 16.99], [-0.56, 3.32, 17.79], [1.79, 8.31, 17.85], [-1.79, 5.78, 18.65], [-0.41, 1.08, 18.65], [0.41, 11.63, 19.23], [-1.94, 3.32, 19.73], [0.56, 9.17, 20.31], [1.94, 7.23, 20.31], [4.14, 6.65, 21.11], [-2.92, 4.99, 21.18], [2.92, 9.11, 21.97], [-0.41, 4.4, 21.97], [0.41, 8.31, 22.56], [2.76, 6.65, 23.05], [-4.14, 5.85, 23.64], [-2.76, 3.91, 23.64], [-0.55, 3.32, 24.41], [1.79, 8.3, 24.48], [-1.81, 5.78, 25.3], [-0.4, 1.03, 25.29], [0.44, 11.67, 25.9], [-1.92, 3.25, 26.33], [0.56, 9.2, 26.87], [1.96, 7.17, 27.14], [4.24, 6.61, 27.7], [-2.83, 4.87, 27.81], [2.87, 9.0, 28.54], [-0.44, 4.34, 28.42], [0.5, 8.37, 29.07], [-1.7, 8.33, 49.44], [1.18, 8.32, 48.66], [2.24, 3.89, 47.6], [0.38, 10.54, 46.91], [2.26, 3.9, 44.4], [0.44, 10.53, 43.73], [1.43, 10.54, 42.61], [-0.39, 8.3, 41.95], [-3.18, 8.34, 39.48], [-0.31, 8.32, 38.81], [0.69, 8.33, 37.69], [-1.13, 10.52, 37.02], [0.76, 8.29, 34.47], [-1.13, 10.52, 33.89], [-0.1, 10.52, 32.85], [-1.9, 8.24, 32.0], [3.0, 6.11, 49.44], [-3.52, 6.11, 48.66], [2.24, 8.32, 47.6], [0.38, 1.67, 46.91], [2.26, 8.34, 44.4], [0.44, 1.67, 43.73], [-3.27, 8.33, 42.61], [-0.39, 12.73, 41.95], [1.52, 6.12, 39.48], [-0.31, 12.75, 38.81], [-4.01, 6.11, 37.69], [-1.13, 1.65, 37.02], [-4.0, 6.08, 34.45], [3.55, 8.27, 33.86], [-0.1, 1.63, 32.85], [2.81, 6.08, 31.63], [-1.7, 3.9, 49.44], [1.18, 3.89, 48.66], [-2.46, 6.1, 47.6], [0.38, 6.1, 46.91], [-2.44, 6.12, 44.4], [0.44, 6.1, 43.73], [1.43, 6.11, 42.61], [-0.39, 3.87, 41.95], [1.52, 10.55, 39.48], [-0.31, 3.89, 38.81], [0.69, 3.89, 37.69], [-1.13, 6.09, 37.02], [0.75, 3.85, 34.45], [-1.09, 6.06, 33.95], [-0.09, 6.06, 32.87], [-1.95, 3.87, 31.88]], "relaxed_positions_A": [[-1.86, 9.88, 6.56], [0.52, 2.63, 7.08], [-2.81, 7.29, 7.23], [4.22, 6.75, 7.83], [1.9, 5.0, 7.96], [-1.78, 9.07, 8.77], [-0.39, 11.1, 8.5], [0.44, 1.73, 9.3], [2.79, 6.61, 9.75], [0.54, 5.86, 10.34], [1.96, 3.95, 10.34], [-0.56, 9.98, 11.15], [-2.9, 8.31, 11.23], [2.92, 5.78, 12.0], [-0.41, 7.73, 12.0], [0.41, 4.99, 12.59], [-1.94, 9.97, 13.08], [0.56, 2.53, 13.66], [-2.76, 7.23, 13.66], [-0.56, 6.65, 14.46], [1.79, 4.99, 14.53], [-1.79, 9.11, 15.33], [-0.41, 11.05, 15.33], [0.41, 1.66, 15.91], [-1.94, 6.65, 16.4], [0.56, 5.85, 16.99], [1.94, 3.91, 16.99], [-0.56, 9.97, 17.79], [-2.92, 8.31, 17.85], [2.92, 5.78, 18.65], [-0.41, 7.73, 18.65], [0.41, 4.99, 19.23], [-1.94, 9.97, 19.73], [0.56, 2.53, 20.31], [-2.76, 7.23, 20.31], [-0.56, 6.65, 21.11], [1.79, 4.99, 21.18], [-1.79, 9.11, 21.97], [-0.41, 11.05, 21.97], [0.41, 1.66, 22.56], [-1.94, 6.65, 23.05], [0.56, 5.85, 23.64], [1.94, 3.91, 23.64], [-0.56, 9.98, 24.4], [-2.9, 8.3, 24.47], [2.9, 5.79, 25.3], [-0.39, 7.68, 25.29], [0.43, 4.99, 25.92], [-1.9, 9.91, 26.34], [0.57, 2.52, 26.86], [-2.74, 7.18, 27.16], [-0.45, 6.6, 27.7], [1.87, 4.88, 27.79], [-1.81, 9.04, 28.53], [-0.43, 10.97, 28.5], [0.49, 1.73, 29.1], [-1.86, 3.23, 6.56], [0.52, 9.28, 7.08], [1.89, 7.29, 7.23], [-0.48, 6.75, 7.83], [-2.8, 5.0, 7.96], [2.92, 9.07, 8.77], [-0.39, 4.45, 8.5], [0.44, 8.38, 9.3], [-1.91, 6.61, 9.75], [0.54, 12.5, 10.34], [-2.75, 3.95, 10.34], [-0.56, 3.34, 11.15], [1.8, 8.31, 11.23], [-1.79, 5.78, 12.0], [-0.41, 1.08, 12.0], [0.41, 11.63, 12.59], [-1.94, 3.32, 13.08], [0.56, 9.17, 13.66], [1.94, 7.23, 13.66], [4.14, 6.65, 14.46], [-2.92, 4.99, 14.53], [2.92, 9.11, 15.33], [-0.41, 4.4, 15.33], [0.41, 8.31, 15.91], [2.76, 6.65, 16.4], [-4.14, 5.85, 16.99], [1.94, 10.56, 16.99], [-0.56, 3.32, 17.79], [1.79, 8.31, 17.85], [-1.79, 5.78, 18.65], [-0.41, 1.08, 18.65], [0.41, 11.63, 19.23], [-1.94, 3.32, 19.73], [0.56, 9.17, 20.31], [1.94, 7.23, 20.31], [4.14, 6.65, 21.11], [-2.92, 4.99, 21.18], [2.92, 9.11, 21.97], [-0.41, 4.4, 21.97], [0.41, 8.31, 22.56], [2.76, 6.65, 23.05], [-4.14, 5.85, 23.64], [-2.76, 3.91, 23.64], [-0.56, 3.33, 24.4], [1.8, 8.3, 24.47], [-1.8, 5.79, 25.31], [-0.39, 1.03, 25.29], [0.42, 11.64, 25.92], [-1.91, 3.26, 26.34], [0.57, 9.17, 26.86], [1.96, 7.18, 27.16], [4.26, 6.59, 27.7], [-2.83, 4.88, 27.8], [2.9, 9.04, 28.53], [-0.42, 4.33, 28.47], [0.53, 8.38, 29.1], [-1.7, 8.32, 49.46], [1.18, 8.31, 48.68], [2.24, 3.88, 47.62], [0.38, 10.53, 46.93], [2.26, 3.89, 44.42], [0.43, 10.52, 43.76], [1.43, 10.53, 42.63], [-0.39, 8.29, 41.97], [-3.18, 8.32, 39.5], [-0.31, 8.31, 38.83], [0.69, 8.32, 37.71], [-1.14, 10.51, 37.05], [0.77, 8.29, 34.52], [-1.13, 10.53, 33.91], [-0.1, 10.52, 32.9], [-1.93, 8.25, 32.04], [3.0, 6.1, 49.46], [-3.52, 6.1, 48.68], [2.24, 8.31, 47.62], [0.38, 1.66, 46.93], [2.26, 8.32, 44.42], [0.43, 1.66, 43.76], [-3.27, 8.32, 42.63], [-0.39, 12.72, 41.97], [1.52, 6.11, 39.5], [-0.31, 12.74, 38.83], [-4.01, 6.1, 37.71], [-1.14, 1.64, 37.05], [-4.0, 6.08, 34.51], [3.55, 8.27, 33.87], [-0.1, 1.63, 32.88], [2.76, 6.1, 31.7], [-1.7, 3.88, 49.46], [1.18, 3.88, 48.68], [-2.46, 6.09, 47.62], [0.38, 6.09, 46.93], [-2.44, 6.11, 44.42], [0.43, 6.09, 43.76], [1.43, 6.1, 42.63], [-0.39, 3.86, 41.97], [1.52, 10.54, 39.5], [-0.31, 3.87, 38.83], [0.69, 3.88, 37.71], [-1.14, 6.07, 37.05], [0.75, 3.85, 34.5], [-1.09, 6.05, 33.96], [-0.08, 6.06, 32.93], [-1.99, 3.89, 31.94]], "largest_force_eV_per_A": 0.036}, "notes_on_the_results": {"warnings": ["Alone, the slab of RuSi has states deep in its gap, as a face that isn't fully reconstructed does. Its bare levels, the dipole and the work may therefore be far from a real surface's, and so may the line-up where the crystals hardly bond.", "The joined cell has next to no gap in r²SCAN, so the offsets depend on how the states there are filled."]}, "run_times": ["structure search with the learned potential PET-MAD and D3 (160 atoms): 219 s on 16 vCPUs (AMD EPYC).", "r²SCAN+rVV10 potentials and edges of a bulk crystal in our DFT code, 2 runs (4 to 8 atoms): 6 to 12 s each on 16 vCPUs (AMD EPYC).", "HSE06 band edges of a bulk crystal in our DFT code, 2 runs (4 to 8 atoms): 8 to 9 s each on 16 vCPUs (AMD EPYC).", "r²SCAN+rVV10 relaxation of a slab in our DFT code, 3 runs (48 to 160 atoms): 47 to 710 s each on 16 vCPUs (AMD EPYC, Intel Xeon).", "r²SCAN+rVV10 single point of a slab in our DFT code, 3 runs (48 to 160 atoms): 34 to 605 s each on 16 vCPUs (AMD EPYC)."]}